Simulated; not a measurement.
{"property": "energy of slip along a plane", "host": "InN", "host_structure": "wurtzite", "slip": "slip by 1/3[1 -1 0 0] on (0 0 0 1), in the glide set", "condition": "10×10²⁰ free holes per cm³", "series": ["The slip by 1/3[1 -1 0 0] on (0 0 0 1), in the glide set in wurtzite InN, by free carriers"], "definition": "It's the generalised stacking-fault energy: the excess over the perfect crystal, for each unit of area, as the crystal above a plane slips on that below. Its highest value is the unstable fault energy, and isn't a dislocation's Peierls barrier. On the straight path the atoms and the cell relax only along the normal. No atom relaxes along the vector, and the plane keeps its smallest cell, so a lower route may exist. Where the plane has unlike gaps between its layers of atoms, the curve is for one of them, which the structure shows. The carriers have a uniform background of opposite charge in place of dopants, in the neutral crystal's lattice. The smearing weakens their binding, and a deep level can draw only on the carriers of this short cell.", "method": "r²SCAN, with plane waves and PAW, in a leaning periodic cell of 16 atoms with no vacuum, and one slip plane in its 23 Å. The learned potential PET-MAD mapped 77 shifts, up to 0.7 Å to either side of the straight path, in the unstrained neutral crystal. It found no route over 4% lower, and r²SCAN's top fell by under 2% when it was shaken and freed sideways. The plane waves faded out smoothly about a cutoff of 510 eV, with Gaussian smearing of 0.1 eV, and energies are taken to zero width. It was relaxed on 10×10×1 k-points, and its energy is on 23×23×2. The DFT code's search for lower electronic states ran on each final structure, and included magnetic ones. HSE06, PBEsol and LDA repeated the highest points and the end as single points on r²SCAN's structures, at 480, 480 and 480 eV. The structures were scaled by 0.998 for PBEsol and 0.988 for LDA, which brings the pure host to that functional's own volume. HSE06 took the coarser mesh, and its energies add r²SCAN's change from that to the finer one. There is no spin–orbit coupling, and no vibration or temperature. Neighbours are listed out to 2.64 Å, or to 1.22 times the nearest one's distance if that is more.", "known_errors": "The energy of slip hasn't been checked against measurements. Cells half as long again moved six curves' tops by 0.3% on average. A search on a wider grid, with about four times the points, found no lower unbroken path for any of 20 curves drawn at random. The effect of strain or of carriers hasn't been checked against measurements.", "doubts": ["Some of these results are doubtful; see the notes after them."], "geometry_r2SCAN": {"vector_in_the_printed_cells_ang": [0.0, 2.048, 0.0], "its_length_ang": 2.048, "gap_between_the_atomic_planes_ang": 0.691}, "straight_path": {"highest_energy_mJ_per_m2": {"r2SCAN": 1372, "HSE06": 1345, "PBEsol": 1323, "LDA": 1421}, "agreement": "The methods agree on the sign. They span 98, or 7% of their mean size.", "its_share_of_the_vector": 0.5, "steepest_slope_r2SCAN_GPa": 21.75, "curve_r2SCAN": {"share_of_the_vector": [0.1, 0.2, 0.3, 0.4, 0.5, 0.6, 0.7, 0.8, 0.9, 1.0], "energy_mJ_per_m2": [234, 666, 1049, 1288, 1372, 1303, 1081, 718, 306, 81.9], "restoring_stress_GPa": [19.18, 21.09, 15.58, 7.9, 0.36, -7.12, -14.68, -20.08, -18.3, 0.0], "expansion_along_the_normal_ang": [0.04, 0.13, 0.2, 0.26, 0.28, 0.27, 0.22, 0.15, 0.08, 0.03], "largest_moment_muB": [0.0, 0.0, 0.08, 0.14, 0.15, 0.14, 0.08, 0.0, 0.0, 0.0], "shortest_distance_across_the_plane_ang": ["N–In 2.09", "N–In 2.05", "N–In 2.04", "N–In 2.03", "N–In 2.03", "N–In 2.03", "N–In 2.04", "N–In 2.06", "N–In 2.09", "N–In 2.17"]}, "at_the_highest_point_r2SCAN": {"on_the_coarser_mesh_mJ_per_m2": 1370, "nearest_inequivalent_atoms": [{"element": "N", "height_ang": -3.33, "neighbours_ang": "3 In at 2.162, 1 In at 2.169", "bader_charge_e": -1.52, "moment_muB": 0.02}, {"element": "In", "height_ang": -2.63, "neighbours_ang": "1 N at 2.141, 3 N at 2.162", "bader_charge_e": 1.59, "moment_muB": 0.0}, {"element": "N", "height_ang": -0.49, "neighbours_ang": "2 In at 2.030, 1 In at 2.141", "bader_charge_e": -1.45, "moment_muB": 0.15}, {"element": "In", "height_ang": 0.49, "neighbours_ang": "2 N at 2.030, 1 N at 2.139", "bader_charge_e": 1.48, "moment_muB": -0.01}, {"element": "N", "height_ang": 2.63, "neighbours_ang": "1 In at 2.139, 3 In at 2.176", "bader_charge_e": -1.53, "moment_muB": -0.0}, {"element": "In", "height_ang": 3.37, "neighbours_ang": "1 N at 2.146, 3 N at 2.176", "bader_charge_e": 1.55, "moment_muB": -0.0}], "cell_ang": [[3.548, 0.0, 0.0], [1.774, 3.072, 0.0], [0.0, 1.024, 23.168]], "atoms_ang": ["In 1.774 1.024 0.285", "N 1.774 1.024 2.452", "In 3.548 2.048 3.146", "N 3.548 2.048 5.314", "In 1.774 1.024 6.006", "N 1.774 1.024 8.175", "In 3.548 2.048 8.868", "N 3.548 2.048 11.009", "In 1.774 2.048 11.996", "N 1.774 2.048 14.135", "In 3.548 3.072 14.870", "N 3.548 3.072 17.015", "In 1.774 2.048 17.733", "N 1.774 2.048 19.888", "In 3.548 3.072 20.593", "N 3.548 3.072 22.756"]}}, "energy_at_the_straight_path's_end_mJ_per_m2": {"r2SCAN": 81.9, "HSE06": 97.5, "PBEsol": 67.1, "LDA": 67.1}, "perfect_crystal_r2SCAN": {"space_group": "P6_3mc (186)", "unstrained_cell_to_which_the_indices_refer": {"a_ang": 3.548, "b_ang": 3.548, "c_ang": 5.722, "alpha": 90.0, "beta": 90.0, "gamma": 120.0}, "bulk_modulus_at_fixed_shape_and_sites_GPa": 140, "unstrained_gap_eV": 0.08, "atoms": [{"element": "In", "neighbours_ang": "3 N at 2.162, 1 N at 2.170", "bader_charge_e": 1.56}, {"element": "N", "neighbours_ang": "3 In at 2.162, 1 In at 2.170", "bader_charge_e": -1.53}]}, "notes_on_the_results": {"doubts": ["In HSE06 the DFT code warned of gap_may_close. That is a numerical caution on a cell with little or no gap, and not a finding."]}, "run_times": ["r²SCAN relaxation of the perfect crystal, in the DFT code (4 atoms): 14 s on 8 vCPUs (AMD EPYC).", "a search of paths of slip on the learned potential PET-MAD (8 atoms): 15 s on 16 vCPUs (AMD EPYC).", "r²SCAN single points of the perfect crystal, in the DFT code (16 atoms): 95 s on 8 vCPUs (AMD EPYC 9755).", "r²SCAN relaxations and single points along a slip, in the DFT code, 2 runs (16 atoms): 789 to 3,009 s each on 16 vCPUs (AMD EPYC 9755).", "HSE06 single points on r²SCAN's structures, in the DFT code (16 atoms): 747 s on 16 vCPUs (Intel Xeon 6975P-C).", "PBEsol search for the perfect crystal's volume, in the DFT code (4 atoms): 5 s on 8 vCPUs (AMD EPYC).", "PBEsol single points on r²SCAN's structures, in the DFT code (16 atoms): 249 s on 16 vCPUs (AMD EPYC 9755).", "LDA search for the perfect crystal's volume, in the DFT code (4 atoms): 6 s on 8 vCPUs (AMD EPYC).", "LDA single points on r²SCAN's structures, in the DFT code (16 atoms): 309 s on 16 vCPUs (AMD EPYC 9755)."]}